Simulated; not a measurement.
{"material": "Pa-3 RuS₂(100) on P-3m1 La₂O₂S(01-11)", "family": "junctions of semiconductors and insulators", "design": {"substrate": "La2O2S", "film": "RuS2", "fit": 1}, "method": "One abrupt interface between two stoichiometric slabs in vacuum, at 0 K, with the film strained to the substrate. Indices are on the axes of each space group's standard setting. Each crystal was relaxed beforehand in r²SCAN+rVV10 in VASP. The learned potential PET-MAD ranked its faces and endings, and with D3 chose the arrangement, and but for magnetic metals and some other magnets set the film's thinning and inner displacements and each slab's far face, which DFT holds as they are. r²SCAN+rVV10 in our DFT code (PAW, 480 eV, dipole correction) relaxed up to 6 Å on each side of the interface, and the same atoms of each slab alone, for up to three pairs of endings. The values are those of the pair with the highest work of separation less the cost of its two cuts, which is the potential's less what the bare slabs gain in DFT. Band edges are those of the unstrained bulk crystals in HSE06, plus any spin–orbit shift from r²SCAN in VASP, lined up by the atoms' potentials in each slab's middle, and followed to the interface along any field there.", "check_against_measurements": {"summary": "The valence offsets were compared with published measurements on 103 pairs, whatever face was measured, and the conduction offsets on 40, many of them derived from measured gaps. They were 0.91 and 0.93 eV off (root mean square). Half of the valence offsets were within 0.38 eV, but 19 missed by over 1 eV, and the worst by 3.9 eV. Sorted afterwards, those with a face that is said to be made neutral by a partly filled plane, or with a warning of a field, did no better than predicting no change, and those with a gap of over 6 eV were about 1.2 eV off. The work and the dipole are unchecked. About a fifth of the library was added after this comparison: most of its magnets, ordered alloys and semimetals, every crystal of over 24 atoms, and those with Pr, Nd or a noble gas.", "properties": {"valence offset": {"bar": "missed, with a mean error in a change of 0.92 eV, against a bar of 0.35 and 1.76 for predicting no change", "least_change_taken_as_resolved": "0.95 eV"}, "conduction offset": {"bar": "missed, with a mean error in a change of 0.70 eV, against a bar of 0.35 and 1.42 for predicting no change", "least_change_taken_as_resolved": "0.95 eV"}}}, "warnings": ["Nothing tests how far the two crystals would react in time, or whether this interface could be grown. Other faces, endings or oxygen contents can give very different values."], "substrate": {"formula": "La2O2S", "space_group": "P-3m1", "lattice_lengths_A": [4.042, 4.042, 6.931], "face": "(01-11)", "cells_in_the_ending": 1, "outer_planes_before_relaxing": "O, LaS at 0.8 Å, La at 1.1 Å, O at 1.8 Å", "on_the_relaxed_bare_face": "each element's outermost atom lies at a depth of 0.0 Å for O, 0.5 Å for La and 0.6 Å for S", "hse06_gap_eV": 4.08, "r2scan_rvv10_gap_without_spin_orbit_coupling_eV": 3.34, "spin_orbit_coupling_included": true, "bare_ionisation_energy_eV": 5.66, "bare_electron_affinity_eV": 1.58}, "film": {"formula": "RuS2", "space_group": "Pa-3", "lattice_lengths_A": [5.618, 5.618, 5.618], "face": "(100)", "cells_in_the_ending": 1, "outer_planes_before_relaxing": "S₂, Ru₂ at 0.6 Å, S₂ at 1.3 Å, S₂ at 2.8 Å", "on_the_relaxed_bare_face": "each element's outermost atom lies at a depth of 0.0 Å for S and 0.7 Å for Ru", "note": "The lattice lengths are the unstrained crystal's, and the bare levels the strained film's.", "hse06_gap_eV": 1.75, "r2scan_rvv10_gap_without_spin_orbit_coupling_eV": 0.89, "spin_orbit_coupling_included": true, "bare_ionisation_energy_eV": 6.14, "bare_electron_affinity_eV": 4.39}, "fit": "3 cells of RuS₂(100) on 3 of La₂O₂S(01-11), with [011] along [1-213], in 94.2 Å² and 234 atoms; the film is strained by +4.0% and −4.4% in the plane and +0.4% along its normal", "values": {"valence_offset_eV": 0.51, "conduction_offset_eV": -1.82, "work_of_separation_J_per_m2": 0.77, "shortest_distance_across_A": 2.32, "interface_dipole_eV": 0.99, "alignment": "straddling (type I), with the lower conduction edge in RuS₂ and the higher valence edge in RuS₂"}, "standard_errors": {}, "definitions": {"valence_offset_eV": "The film's valence edge less the substrate's.", "conduction_offset_eV": "The film's conduction edge less the substrate's.", "work_of_separation_J_per_m2": "The energy to part the interface into two relaxed slabs, with the film still strained.", "shortest_distance_across_A": "The shortest distance between an atom of the substrate and one of the film.", "interface_dipole_eV": "How far joining raises the film's levels against the substrate's, from where a common vacuum level puts them."}, "search": ["the learned potential PET-MAD, with D3's dispersion, relaxed 32 placings, and has a work of separation of 0.80 J/m² for this one", "La₂O₂S ends, before relaxing and in one cell of its face, in O, LaS at 0.8 Å, La at 1.1 Å, O at 1.8 Å", "RuS₂ ends, before relaxing and in one cell of its face, in S₂, Ru₂ at 0.6 Å, S₂ at 1.3 Å, S₂ at 2.8 Å"], "other_endings": [], "bonding": "shortest distance across 2.32 Å (Ru–O, the film's atom first); contacts within 1.17 times their covalent radii and 0.7 Å of both atoms' shortest: Ru–O 2.1 per nm² at 2.32–2.34 Å, S–La 7.4 per nm² at 2.84–3.41 Å, Ru–S 1.1 per nm² at 2.91 Å, Ru–La 3.2 per nm² at 3.70–3.83 Å", "structure": {"cell_A": [[-2.021, 7.765, 0.0], [-12.127, 0.0, 0.0], [0.0, 0.0, 53.76]], "symbols": "O La S La O O La S La O O La S La O O La S La O O La S La O O La S La O O La S La O O La S La O O La S La O O La S La O O La S La O O La S La O O La S La O O La S La O O La S La O O La S La O O La S La O O La S La O S S Ru Ru S S S S Ru Ru S S S S Ru Ru S S S S Ru Ru S S S S Ru Ru S S S S Ru Ru S S S S Ru Ru S S S S Ru Ru S S S S Ru Ru S S S S Ru Ru S S S S Ru Ru S S S S Ru Ru S S S S Ru Ru S S S S Ru Ru S S S S Ru Ru S S S S Ru Ru S S S S Ru Ru S S S S Ru Ru S S S S Ru Ru S S S S Ru Ru S S S S Ru Ru S S S S Ru Ru S S S S Ru Ru S S S S Ru Ru S S", "substrate_atoms": 90, "positions_from_the_learned_potential_A": [[-4.05, 3.5, 6.95], [-6.07, 2.42, 7.48], [-4.04, 0.06, 7.53], [-4.04, 5.59, 7.9], [-6.06, 4.56, 8.65], [-6.07, 1.91, 9.82], [-4.05, 0.81, 10.55], [-4.04, 6.31, 10.76], [-6.06, 4.05, 10.95], [-4.04, 2.96, 11.66], [-4.04, 0.32, 12.94], [-4.04, 6.99, 13.7], [-6.06, 4.73, 13.86], [-4.04, 2.48, 14.03], [-6.06, 1.38, 14.79], [-4.04, 6.51, 16.07], [-6.06, 5.42, 16.82], [-4.04, 3.16, 16.99], [-6.06, 0.9, 17.15], [-6.06, 7.57, 17.91], [-6.1, 4.95, 19.18], [-4.08, 3.89, 19.95], [-6.1, 1.61, 20.13], [-6.1, 7.12, 20.28], [-4.07, 6.05, 20.97], [-4.2, 3.4, 22.26], [-6.06, 2.38, 23.17], [-8.09, 0.09, 23.8], [-4.01, 5.65, 23.35], [-5.94, 4.7, 24.17], [-12.13, 3.5, 6.95], [-2.03, 2.42, 7.48], [-12.13, 0.06, 7.53], [-12.13, 5.59, 7.9], [-2.02, 4.56, 8.65], [-2.02, 1.91, 9.82], [-12.13, 0.81, 10.55], [-12.13, 6.31, 10.76], [-2.02, 4.05, 10.95], [-12.13, 2.96, 11.66], [-12.13, 0.32, 12.94], [-12.13, 6.99, 13.7], [-2.02, 4.73, 13.86], [-12.13, 2.48, 14.03], [-2.02, 1.38, 14.79], [-12.13, 6.51, 16.07], [-2.02, 5.42, 16.82], [-12.13, 3.16, 16.99], [-2.02, 0.9, 17.15], [-2.02, 7.57, 17.91], [-2.02, 4.96, 19.18], [-12.11, 3.86, 19.89], [-2.03, 1.64, 20.1], [-2.03, 7.1, 20.3], [-12.07, 6.06, 20.91], [-11.94, 3.33, 22.17], [-2.05, 2.37, 22.95], [-4.15, 0.12, 23.01], [-12.03, 5.51, 23.23], [-1.95, 4.59, 23.25], [-8.09, 3.5, 6.95], [-10.11, 2.42, 7.48], [-8.09, 0.06, 7.53], [-8.09, 5.59, 7.9], [-10.11, 4.56, 8.65], [-10.11, 1.91, 9.82], [-8.09, 0.81, 10.55], [-8.09, 6.31, 10.76], [-10.11, 4.05, 10.95], [-8.08, 2.96, 11.66], [-8.08, 0.32, 12.94], [-8.08, 6.99, 13.7], [-10.11, 4.73, 13.86], [-8.08, 2.48, 14.03], [-10.11, 1.38, 14.79], [-8.08, 6.51, 16.07], [-10.11, 5.42, 16.82], [-8.08, 3.16, 16.99], [-10.11, 0.9, 17.15], [-10.11, 7.57, 17.91], [-10.08, 4.96, 19.15], [-8.09, 3.85, 19.95], [-10.07, 1.59, 20.1], [-10.08, 7.12, 20.24], [-8.15, 6.0, 21.05], [-8.0, 3.38, 22.31], [-10.08, 2.29, 23.09], [-0.03, 0.12, 23.27], [-8.07, 5.54, 23.41], [-10.09, 4.36, 24.22], [-2.6, 7.25, 46.81], [-5.31, 5.42, 46.8], [-12.19, 5.02, 46.08], [-3.82, 3.75, 46.08], [-2.22, 5.5, 45.55], [-11.68, 7.36, 45.55], [-11.98, 0.93, 44.0], [-4.56, 6.84, 44.0], [-1.37, 2.55, 43.34], [-2.4, 6.44, 43.35], [-2.9, 4.17, 42.71], [-12.36, 6.03, 42.7], [-2.59, 7.31, 41.16], [-5.27, 5.46, 41.16], [-12.16, 5.15, 40.53], [-3.73, 3.86, 40.53], [-2.19, 5.58, 39.89], [-11.64, 7.43, 39.9], [-11.98, 0.96, 38.34], [-4.55, 6.87, 38.34], [-1.38, 2.56, 37.71], [-2.39, 6.45, 37.71], [-2.91, 4.17, 37.08], [-12.36, 6.02, 37.07], [-2.59, 7.31, 35.53], [-5.27, 5.46, 35.52], [-12.16, 5.15, 34.89], [-3.73, 3.86, 34.89], [-2.19, 5.58, 34.25], [-11.64, 7.43, 34.26], [-11.98, 0.96, 32.7], [-4.55, 6.87, 32.7], [-1.38, 2.56, 32.07], [-2.39, 6.45, 32.07], [-2.91, 4.17, 31.44], [-12.36, 6.02, 31.43], [-2.59, 7.32, 29.9], [-5.27, 5.47, 29.88], [-12.16, 5.14, 29.26], [-3.73, 3.85, 29.26], [-2.2, 5.56, 28.63], [-11.62, 7.43, 28.6], [-12.01, 0.92, 27.07], [-4.58, 6.81, 27.01], [-1.42, 2.52, 26.57], [-2.41, 6.38, 26.56], [-2.92, 4.15, 25.88], [-12.38, 6.04, 25.98], [-5.29, 2.07, 46.81], [-8.01, 0.24, 46.8], [-4.78, 7.6, 46.08], [-8.53, 6.34, 46.08], [-4.91, 0.33, 45.55], [-2.25, 2.19, 45.55], [-4.57, 3.52, 44.0], [-7.26, 1.67, 44.0], [-6.09, 5.14, 43.34], [-5.09, 1.27, 43.35], [-7.62, 6.76, 42.71], [-2.92, 0.85, 42.7], [-5.28, 2.14, 41.16], [-7.96, 0.28, 41.16], [-4.75, 7.74, 40.53], [-8.45, 6.45, 40.53], [-4.88, 0.4, 39.89], [-2.21, 2.25, 39.9], [-4.57, 3.55, 38.34], [-7.24, 1.69, 38.34], [-6.09, 5.15, 37.71], [-5.09, 1.27, 37.71], [-7.63, 6.75, 37.08], [-2.93, 0.84, 37.07], [-5.28, 2.14, 35.53], [-7.96, 0.28, 35.52], [-4.75, 7.74, 34.89], [-8.45, 6.45, 34.89], [-4.88, 0.4, 34.25], [-2.21, 2.25, 34.26], [-4.57, 3.55, 32.7], [-7.24, 1.69, 32.7], [-6.09, 5.15, 32.07], [-5.09, 1.27, 32.07], [-7.63, 6.75, 31.44], [-2.93, 0.84, 31.43], [-5.29, 2.15, 29.91], [-7.96, 0.29, 29.89], [-4.76, 7.74, 29.25], [-8.45, 6.44, 29.25], [-4.89, 0.38, 28.66], [-2.22, 2.24, 28.65], [-4.59, 3.48, 27.04], [-7.26, 1.62, 27.07], [-6.16, 5.04, 26.43], [-5.07, 1.2, 26.59], [-7.58, 6.8, 25.95], [-2.9, 0.91, 25.86], [-10.01, 4.66, 46.81], [-12.72, 2.83, 46.8], [-7.48, 2.43, 46.08], [-11.23, 1.16, 46.08], [-9.63, 2.92, 45.55], [-6.96, 4.77, 45.55], [-9.29, 6.11, 44.0], [-11.97, 4.25, 44.0], [-10.8, 7.73, 43.34], [-9.81, 3.86, 43.35], [-10.31, 1.58, 42.71], [-7.64, 3.44, 42.7], [-10.0, 4.72, 41.16], [-12.68, 2.87, 41.16], [-7.44, 2.56, 40.53], [-11.14, 1.27, 40.53], [-9.6, 2.99, 39.89], [-6.92, 4.84, 39.9], [-9.28, 6.14, 38.34], [-11.96, 4.28, 38.34], [-10.81, 7.74, 37.71], [-9.8, 3.86, 37.71], [-10.32, 1.58, 37.08], [-7.64, 3.43, 37.07], [-10.0, 4.72, 35.53], [-12.68, 2.87, 35.52], [-7.44, 2.56, 34.89], [-11.14, 1.27, 34.89], [-9.6, 2.99, 34.25], [-6.92, 4.84, 34.26], [-9.28, 6.14, 32.7], [-11.96, 4.28, 32.7], [-10.81, 7.74, 32.07], [-9.8, 3.86, 32.07], [-10.32, 1.58, 31.44], [-7.64, 3.43, 31.43], [-9.99, 4.73, 29.88], [-12.67, 2.87, 29.9], [-7.45, 2.56, 29.25], [-11.14, 1.26, 29.26], [-9.6, 2.99, 28.58], [-6.91, 4.84, 28.58], [-9.28, 6.09, 27.02], [-11.97, 4.23, 27.05], [-10.84, 7.68, 26.45], [-9.81, 3.77, 26.44], [-10.33, 1.57, 25.91], [-7.64, 3.33, 25.84]], "relaxed_positions_A": [[-4.05, 3.5, 6.95], [-6.07, 2.42, 7.48], [-4.04, 0.06, 7.53], [-4.04, 5.59, 7.9], [-6.06, 4.56, 8.65], [-6.07, 1.91, 9.82], [-4.05, 0.81, 10.55], [-4.04, 6.31, 10.76], [-6.06, 4.05, 10.95], [-4.04, 2.96, 11.66], [-4.04, 0.32, 12.94], [-4.04, 6.99, 13.7], [-6.06, 4.73, 13.86], [-4.04, 2.48, 14.03], [-6.06, 1.38, 14.79], [-4.04, 6.51, 16.07], [-6.06, 5.42, 16.82], [-4.04, 3.16, 16.99], [-6.06, 0.9, 17.15], [-6.06, 7.57, 17.91], [-6.1, 4.93, 19.19], [-4.07, 3.86, 19.94], [-6.09, 1.59, 20.15], [-6.1, 7.1, 20.29], [-4.06, 6.02, 21.0], [-4.17, 3.34, 22.27], [-6.08, 2.36, 23.15], [-8.09, 0.04, 23.73], [-4.0, 5.56, 23.37], [-5.96, 4.63, 24.18], [-12.13, 3.5, 6.95], [-2.03, 2.42, 7.48], [-12.13, 0.06, 7.53], [-12.13, 5.59, 7.9], [-2.02, 4.56, 8.65], [-2.02, 1.91, 9.82], [-12.13, 0.81, 10.55], [-12.13, 6.31, 10.76], [-2.02, 4.05, 10.95], [-12.13, 2.96, 11.66], [-12.13, 0.32, 12.94], [-12.13, 6.99, 13.7], [-2.02, 4.73, 13.86], [-12.13, 2.48, 14.03], [-2.02, 1.38, 14.79], [-12.13, 6.51, 16.07], [-2.02, 5.42, 16.82], [-12.13, 3.16, 16.99], [-2.02, 0.9, 17.15], [-2.02, 7.57, 17.91], [-2.02, 4.94, 19.19], [-12.1, 3.82, 19.9], [-2.02, 1.6, 20.12], [-2.02, 7.07, 20.3], [-12.08, 6.02, 20.95], [-11.95, 3.26, 22.2], [-2.05, 2.29, 22.94], [-4.15, 0.08, 23.1], [-12.02, 5.44, 23.26], [-1.93, 4.49, 23.36], [-8.09, 3.5, 6.95], [-10.11, 2.42, 7.48], [-8.09, 0.06, 7.53], [-8.09, 5.59, 7.9], [-10.11, 4.56, 8.65], [-10.11, 1.91, 9.82], [-8.09, 0.81, 10.55], [-8.09, 6.31, 10.76], [-10.11, 4.05, 10.95], [-8.08, 2.96, 11.66], [-8.08, 0.32, 12.94], [-8.08, 6.99, 13.7], [-10.11, 4.73, 13.86], [-8.08, 2.48, 14.03], [-10.11, 1.38, 14.79], [-8.08, 6.51, 16.07], [-10.11, 5.42, 16.82], [-8.08, 3.16, 16.99], [-10.11, 0.9, 17.15], [-10.11, 7.57, 17.91], [-10.09, 4.93, 19.16], [-8.09, 3.83, 19.95], [-10.08, 1.56, 20.13], [-10.09, 7.1, 20.25], [-8.14, 5.98, 21.07], [-8.04, 3.34, 22.32], [-10.07, 2.23, 23.11], [-0.03, 0.02, 23.45], [-8.09, 5.5, 23.44], [-10.08, 4.32, 24.27], [-2.57, 7.25, 46.87], [-5.29, 5.42, 46.86], [-12.17, 5.02, 46.14], [-3.79, 3.75, 46.14], [-2.19, 5.51, 45.61], [-11.65, 7.37, 45.62], [-11.96, 0.93, 44.06], [-4.54, 6.85, 44.06], [-1.34, 2.55, 43.41], [-2.37, 6.45, 43.41], [-2.88, 4.17, 42.77], [-12.33, 6.03, 42.77], [-2.56, 7.32, 41.23], [-5.24, 5.46, 41.22], [-12.13, 5.15, 40.59], [-3.71, 3.86, 40.59], [-2.16, 5.58, 39.96], [-11.62, 7.43, 39.96], [-11.95, 0.96, 38.4], [-4.52, 6.87, 38.41], [-1.35, 2.57, 37.77], [-2.37, 6.45, 37.77], [-2.88, 4.17, 37.14], [-12.33, 6.02, 37.14], [-2.56, 7.32, 35.59], [-5.24, 5.46, 35.58], [-12.13, 5.15, 34.95], [-3.71, 3.86, 34.95], [-2.16, 5.58, 34.32], [-11.62, 7.43, 34.32], [-11.95, 0.96, 32.77], [-4.52, 6.87, 32.77], [-1.35, 2.57, 32.14], [-2.37, 6.45, 32.13], [-2.88, 4.17, 31.5], [-12.33, 6.02, 31.5], [-2.57, 7.32, 29.97], [-5.25, 5.46, 29.95], [-12.13, 5.15, 29.32], [-3.72, 3.85, 29.33], [-2.18, 5.56, 28.68], [-11.6, 7.43, 28.68], [-11.99, 0.92, 27.18], [-4.57, 6.81, 27.07], [-1.4, 2.5, 26.66], [-2.4, 6.39, 26.6], [-2.92, 4.14, 25.94], [-12.36, 6.04, 26.02], [-5.27, 2.07, 46.87], [-7.98, 0.25, 46.86], [-4.76, 7.61, 46.14], [-8.51, 6.34, 46.14], [-4.89, 0.33, 45.61], [-2.22, 2.19, 45.62], [-4.55, 3.52, 44.06], [-7.23, 1.67, 44.06], [-6.06, 5.14, 43.41], [-5.07, 1.27, 43.41], [-7.59, 6.76, 42.77], [-2.9, 0.85, 42.77], [-5.26, 2.14, 41.23], [-7.94, 0.29, 41.22], [-4.72, 7.74, 40.59], [-8.42, 6.45, 40.59], [-4.86, 0.4, 39.96], [-2.18, 2.26, 39.96], [-4.54, 3.55, 38.4], [-7.22, 1.7, 38.41], [-6.07, 5.16, 37.77], [-5.06, 1.27, 37.77], [-7.6, 6.76, 37.14], [-2.9, 0.85, 37.14], [-5.26, 2.14, 35.59], [-7.94, 0.29, 35.58], [-4.72, 7.74, 34.95], [-8.42, 6.45, 34.95], [-4.86, 0.4, 34.32], [-2.18, 2.26, 34.32], [-4.54, 3.55, 32.77], [-7.22, 1.7, 32.77], [-6.07, 5.16, 32.14], [-5.06, 1.27, 32.13], [-7.6, 6.76, 31.5], [-2.9, 0.85, 31.5], [-5.27, 2.15, 29.97], [-7.93, 0.28, 29.96], [-4.73, 7.73, 29.32], [-8.43, 6.44, 29.32], [-4.86, 0.38, 28.71], [-2.2, 2.25, 28.71], [-4.58, 3.48, 27.13], [-7.23, 1.6, 27.16], [-6.16, 5.0, 26.49], [-5.05, 1.16, 26.64], [-7.59, 6.77, 25.98], [-2.86, 0.9, 25.94], [-9.99, 4.66, 46.87], [-12.7, 2.83, 46.86], [-7.45, 2.43, 46.14], [-11.2, 1.17, 46.14], [-9.6, 2.92, 45.61], [-6.94, 4.78, 45.62], [-9.26, 6.11, 44.06], [-11.95, 4.26, 44.06], [-10.78, 7.73, 43.41], [-9.78, 3.86, 43.41], [-10.29, 1.58, 42.77], [-7.61, 3.44, 42.77], [-9.97, 4.73, 41.23], [-12.65, 2.88, 41.22], [-7.42, 2.57, 40.59], [-11.12, 1.27, 40.59], [-9.57, 2.99, 39.96], [-6.9, 4.84, 39.96], [-9.26, 6.14, 38.4], [-11.93, 4.29, 38.41], [-10.79, 7.74, 37.77], [-9.78, 3.86, 37.77], [-10.3, 1.58, 37.14], [-7.62, 3.43, 37.14], [-9.97, 4.73, 35.59], [-12.65, 2.88, 35.58], [-7.42, 2.57, 34.95], [-11.12, 1.27, 34.95], [-9.57, 2.99, 34.32], [-6.9, 4.84, 34.32], [-9.26, 6.14, 32.77], [-11.93, 4.29, 32.77], [-10.79, 7.74, 32.14], [-9.78, 3.86, 32.13], [-10.3, 1.58, 31.5], [-7.62, 3.43, 31.5], [-9.97, 4.73, 29.96], [-12.64, 2.88, 29.97], [-7.42, 2.55, 29.32], [-11.12, 1.26, 29.33], [-9.57, 2.99, 28.65], [-6.9, 4.83, 28.64], [-9.27, 6.1, 27.1], [-11.93, 4.25, 27.13], [-10.83, 7.67, 26.55], [-9.8, 3.75, 26.51], [-10.33, 1.57, 25.96], [-7.61, 3.29, 25.9]], "largest_force_eV_per_A": 0.057}, "run_times": ["structure search with the learned potential PET-MAD and D3 (234 atoms): 535 s on 16 vCPUs (Intel Xeon).", "r²SCAN+rVV10 potentials and edges of a bulk crystal in our DFT code, 2 runs (5 to 12 atoms): 5 s each on 16 vCPUs (AMD EPYC).", "HSE06 band edges of a bulk crystal in our DFT code, 2 runs (5 to 12 atoms): 8 to 9 s each on 16 vCPUs (AMD EPYC).", "r²SCAN+rVV10 relaxation of a slab in our DFT code, 3 runs (90 to 234 atoms): 144 to 1,296 s each on 16 vCPUs (AMD EPYC, Intel Xeon).", "r²SCAN+rVV10 single point of a slab in our DFT code, 3 runs (90 to 234 atoms): 69 to 478 s each on 16 vCPUs (AMD EPYC)."]}